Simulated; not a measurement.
{"property": "local vibrational modes of a defect", "host": "cubic BN", "formula": "BN", "defect": "C on a site of N paired with a vacancy of N", "symbol": "C_N–v_N", "charge": "0", "space_group_of_the_host": "F-43m", "series": ["Local modes of C on a site of N paired with another defect, in cubic BN", "Local modes of C_N–v_N in cubic BN, by charge", "Local modes of C_N–v_N(0) across hosts"], "method": "Every value is calculated by DFT, and not measured, in the plane-wave PAW program VASP 6.6.1, and is in the meta-GGA r²SCAN unless it's under another method's name. The cell has 96 sites, on the lattice of r²SCAN in our DFT code, with one mean-value k-point, a cutoff of 500 eV and the PAW files B_GW, C_GW_new and N_GW_new. Each run began with a rough one in PBEsol. The form and spin that it starts from were the lowest at this charge in HSE06, in a search of many sites, shapes and spins in our DFT code, on an earlier build, in which this charge is stable for some Fermi levels. That leaves out states whose carrier spreads into the host's bands. Such a search misses a lower form in about 4% of cases. r²SCAN relaxed that start, and moved the light atom (C#1) by ±0.02 Å along three axes. The other force constants began as the perfect supercell's in r²SCAN, with guessed springs for new bonds. Those that a local mode needs were then calculated, by further moves along it, until at least 95% of it lay along calculated moves. That analysis is by our own code. To compare methods, the screened hybrid HSE06 and the GGAs PBEsol and RPBE were each set to relax the defect in that cell, and to move one light atom there along its stiffest axis. All keep that one lattice. Each method's own would change its values. There is no dispersion term, spin–orbit coupling, temperature or zero-point expansion of the lattice.", "lab_check": "For modes of heavier atoms, r²SCAN passed a check against 45 measured lines in semiconductors, with none in an oxide. It found no mode for one. Its harmonic values of the rest were 2.0% off on average and 9% at worst, and its changes between defects in one host were 8% off, with the right sign in 269 of the 270 that were over 3%. HSE06 was about 2% off, and PBEsol and RPBE 3 to 4% too low. Over both H and heavier atoms, 45 isotope shifts were 4.6% off. Most of the measured lines were read in abstracts, reviews and tables, and no mode in a gap of the host's bands was among them.", "known_error": "In 95 defects in oxides, nitrides and other crystals with wide gaps, a cell of about twice this size changed local modes by 0.5% on average and 2.6% at most, but for one that relaxed otherwise. A 2×2×2 k-mesh changed those of about 120 defects by 0.2% on average and 3% at most. Harder PAW files at 950 eV changed 115 defects' modes by 0.5% on average and 7% at most. Moving every atom changed three defects' by at most 0.2%. A mode near a band's edge can count as local in one cell and not in another, and one can be missed if it's weakly localised, above all in a gap, or if it lies mostly on a displaced neighbour. Under 1,000 cm⁻¹ HSE06's values, which come from its forces, are now and then rough. ", "definitions": "A local mode here lies outside the perfect crystal's phonon bands (over 1% above their top, or in a gap and 2.5% clear of them), and has at least 30% of its kinetic energy on the light atoms and their neighbours. The defect's other atoms may have modes of their own, which are given apart, and only where they were calculated and lie over 2% above the bands. The point group is that of the atoms within about 3 Å of the defect, to 0.05 Å. Modes that it makes degenerate are given as one, at their mean, since the cell's shape and its k-points can split them, and can lower the point group too. Wavenumbers are harmonic unless they're called anharmonic, and are for each element's commonest isotope. Whether a mode shows in infrared absorption or Raman scattering isn't calculated. A light atom's force constants and own wavenumbers are with every other atom held, along its three principal axes, and aren't lines of a spectrum. Its quartiles are those of the wavenumbers among which its kinetic energy along that axis is shared once all atoms move. Inside the host's bands these are rough, since they rest mostly on the perfect crystal's force constants, and are no sharp lines. A small v is a vacancy.", "structure_in_r²SCAN": {"shape": "One C lies on a 4-fold site of N, with 4 B at 1.51 to 1.58 Å. A 4-fold site of N is empty, 2.53 Å from the C.", "point_group": "Cs", "atoms_Å": {"C#1": "0.000 0.000 0.000", "B#2": "0.789 -0.795 1.014", "B#3": "-0.919 -0.885 -0.881", "B#4": "0.884 0.917 -0.884", "B#5": "-0.912 0.912 0.911"}, "largest_force_left_eV/Å": 0.008}, "electrons_in_r²SCAN": {"net_spin_μB": 0, "least_gap_within_one_spin_at_the_k_point_eV": 4.46, "energies_of_other_net_spins_above_it_unrelaxed_eV": {"2 μB": 3.48}}, "top_of_the_host's_phonon_bands_in_r²SCAN": "1312 cm⁻¹, from the force constants of a perfect cell of 216 sites. Those lack the long-range field of the longest longitudinal optical waves, which may lie higher, or in a gap. Without that field a gap among the optical bands can also close, and a mode in it then isn't listed.", "local_modes": "In r²SCAN none was found about C#1, whose motion is shared among the host's own modes, or only weakly localised.", "light_atoms_in_r²SCAN": [{"atom": "C#1", "neighbours_Å": {"B#2": 1.511, "B#4": 1.55, "B#3": 1.551, "B#5": 1.579}, "principal_axes": [{"axis": "0.27 -0.32 0.91", "force_constant_eV/Å²": 49.9, "own_wavenumber_cm⁻¹": 1064, "quartiles_cm⁻¹": [700, 1180, 1310]}, {"axis": "0.73 0.68 0.02", "force_constant_eV/Å²": 46.1, "own_wavenumber_cm⁻¹": 1022, "quartiles_cm⁻¹": [700, 1120, 1230]}, {"axis": "-0.63 0.66 0.42", "force_constant_eV/Å²": 36.7, "own_wavenumber_cm⁻¹": 912, "quartiles_cm⁻¹": [660, 930, 1080]}]}], "own_wavenumber_of_C#1_along_its_stiffest_axis": {"by_method_cm⁻¹": {"r²SCAN": 1064, "HSE06": 1067, "PBEsol": 1041, "RPBE": 1050}, "methods'_range_as_%_of_their_mean": 2.4}, "bonds_by_method_Å": {"mean from C#1 to B#2, B#4 and B#3": {"r²SCAN": 1.537, "HSE06": 1.541, "PBEsol": 1.541, "RPBE": 1.539}}, "host_crystal": {"primitive_cell_Å": ["1.8049 -1.8049 0.0000", "-1.8049 0.0000 -1.8049", "1.8049 1.8049 0.0000"], "supercell_matrices": {"96 sites": [[2, -2, 0], [4, 3, 3], [-2, 1, 3]]}}, "run_times": ["r²SCAN relaxation, force constants and local modes, in VASP, in the small cell (95 atoms): 1,049 s on 16 vCPUs (Intel Xeon).", "HSE06 relaxation and displacements, in VASP, in the small cell (95 atoms): 521 s on 16 vCPUs (AMD EPYC).", "PBEsol relaxation and displacements, in VASP, in the small cell (95 atoms): 133 s on 16 vCPUs (AMD EPYC).", "RPBE relaxation and displacements, in VASP, in the small cell (95 atoms): 134 s on 16 vCPUs (Intel Xeon).", "r²SCAN single point at another spin, in VASP, in the small cell (95 atoms): 125 s on 16 vCPUs (AMD EPYC)."]}